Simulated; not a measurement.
{"formula": "AcCmV2O8", "space_group": "I-4m2", "property": "Bader charges", "method": {"name": "r²SCAN, with Bader's analysis of the density", "program": "our DFT code", "known_error": "In our tests on over 100 crystals, our DFT code's and VASP's mean charges of an element differed by 0.01 e in the median, and by about 0.3 e at most, in perchlorates, where our DFT code's match a calculation with all the electrons."}, "notes": ["A Bader charge is not an oxidation state: in a salt it's usually smaller, and in an alloy it also counts how the atoms share the space.", "Our own script averages the atoms' charges, and gives any maximum of the density on a bond between two like atoms of a non-metal or metalloid to those atoms.", "The values leave out spin–orbit coupling.", "The remaining notes are on the crystal's structure and ground state.", "Nearly all the compounds of Cm from which the hull is built are copies of like elements' compounds, so a missing competing phase is likelier than usual.", "The gap in r²SCAN is typically 20 to 30% too narrow, by our tests.", "With spin–orbit coupling a gap in r²SCAN is usually too narrow, so it needn't be nearer the real one than the gap without.", "r²SCAN can choose the wrong magnetic order, or give one to a crystal that really has none."], "caution": "The crystal's structure or ground state is in some doubt; see the notes after the results.", "values": {"mean_charges_e": {"Ac": 2.37, "Cm": 2.25, "V": 2.26, "O": -1.14}, "mean_basin_volumes_Å3": {"Ac": 20.3, "Cm": 17.2, "V": 7.6, "O": 16.4}}, "structure": {"cell": {"a": 7.476, "c": 6.564}, "sites": [["Ac", "2a", 0, 0, 0], ["Cm", "2c", 0, 0.5, 0.25], ["V", "2b", 0, 0, 0.5], ["V", "2d", 0, 0.5, 0.75], ["O", "8i", 0.1816, 0, 0.6601], ["O", "8i", 0.3272, 0, 0.0794]], "relaxed_in": "r²SCAN", "starting_structure": "a guess, made by putting other elements into another crystal's structure, with its cell estimated from like compounds, by learned potentials and a fit to DFT's volumes"}, "ground_state": {"method": "r²SCAN", "program": "our DFT code", "energy_above_hull_meV_per_atom": 19, "magnetic_order": "ferromagnetic", "kind_of_order_is_decided_in_this_method": false}, "notes_on_the_results": {"notes": ["The remaining notes are on the crystal's structure and ground state.", "The magnetic order is undecided, since the lowest states are too close to rank with confidence.", "The gap depends on the order: in r²SCAN and on the same k-points, another state, with opposed spins and no net moment, has a gap that is 0.17 eV wider."]}, "run_times": {"this_property": ["Our DFT code, r²SCAN single point with Bader charges (12 atoms, 256 k-points, spin-polarised): 1.9 min on 4 vCPUs (Intel Xeon)."]}}